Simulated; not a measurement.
{"formula": "PdPtSi2", "space_group": "P2_1/m", "property": "Bader charges", "method": {"name": "r²SCAN, with Bader's analysis of the density", "program": "our DFT code", "known_error": "In our tests on over 100 crystals, our DFT code's and VASP's mean charges of an element differed by 0.01 e in the median, and by about 0.3 e at most, in perchlorates, where our DFT code's match a calculation with all the electrons."}, "notes": ["Sites are numbered by element in the order of the structure's list, and are given only where an element's atoms differ by 0.05 e or more.", "A Bader charge is not an oxidation state: in a salt it's usually smaller, and in an alloy it also counts how the atoms share the space.", "Our own script averages the atoms' charges, and gives any maximum of the density on a bond between two like atoms of a non-metal or metalloid to those atoms.", "Electrons between the atoms, as in an electride, count as an atom's unless the density has a maximum there.", "The values leave out spin–orbit coupling."], "structure": {"cell": {"a": 5.581, "b": 3.557, "c": 6.019, "beta": 89.82}, "sites": [["Pd", "2e", 0.0013, 0.25, 0.1906], ["Pt", "2e", 0.5005, 0.25, 0.3045], ["Si", "2e", 0.3239, 0.25, 0.9202], ["Si", "2e", 0.8192, 0.25, 0.578]], "relaxed_in": "r²SCAN", "starting_structure": "a guess, made by putting other elements into another crystal's structure, and relaxing or resizing it with learned potentials"}, "values": {"mean_charges_e": {"Pd": -0.56, "Pt": -1.25, "Si": 0.9}, "charges_of_unlike_sites_e": {"Si1": 1.01, "Si2": 0.79}, "mean_basin_volumes_Å3": {"Pd": 16.6, "Pt": 20.0, "Si": 11.6}}, "ground_state": {"method": "r²SCAN", "program": "our DFT code", "energy_above_hull_meV_per_atom": 0, "magnetic_order": "none"}, "run_times": {"this_property": ["Our DFT code, r²SCAN single point with Bader charges (8 atoms, 672 k-points): 15 s on 16 vCPUs (AMD EPYC)."]}}